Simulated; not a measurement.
{"formula": "CmSbS", "space_group": "P4/nmm", "property": "magnetic ground state among collinear orders", "method": {"name": "r²SCAN", "program": "dft", "known_error": "On compounds of Ce, Yb and the actinides in our tests, it told rightly whether a magnet has a net moment or is an antiferromagnet in 29 of 41, and gave moments to 30 of 43 that have no magnetic order."}, "notes": ["The moments are spins alone, and a site's is that within a sphere whose radius is about 0.4 of its atom's shortest bond.", "The values with spin–orbit coupling rest on a further run, with no atom moved and the spins started along c. All the others leave it out.", "Nearly all the compounds of Cm from which the hull is built are copies of like elements' compounds, so a missing competing phase is likelier than usual.", "r²SCAN can choose the wrong magnetic order in a metal."], "caution": "Some of these results are doubtful; see the notes after them.", "values": {"magnetic_order": "antiferromagnetic", "kind_of_order_is_decided_in_this_method": true, "net_moment_μB_per_formula_unit": 0.0, "site_moments_μB": {"Cm": [6.72, -6.72]}, "with_spin_orbit": {"sizes_of_spin_moments_μB": {"Cm": 6.55}}, "without_it_on_the_same_k_points": {"sizes_of_spin_moments_μB": {"Cm": 6.72}}, "list_of_orders": [{"order": "the ground state's order (spins opposed in none of the Cm–Cm pairs at 4.11 Å, all at 4.48 Å, none at 5.81 Å and all at 6.12 Å)", "energy_meV_per_magnetic_atom": -16.5}, {"order": "spins opposed in half of the Cm–Cm pairs at 4.11 Å, half at 4.48 Å, all at 5.81 Å and half at 6.12 Å", "energy_meV_per_magnetic_atom": -15.2}, {"order": "spins opposed in all of the Cm–Cm pairs at 4.11 Å, half at 4.48 Å, none at 5.81 Å and half at 6.12 Å", "energy_meV_per_magnetic_atom": -11.1}, {"order": "spins opposed in none of the Cm–Cm pairs at 4.11 Å, all at 4.48 Å, none at 5.81 Å and none at 6.12 Å", "energy_meV_per_magnetic_atom": -8.5}, {"order": "parallel spins", "energy_meV_per_magnetic_atom": 0}]}, "structure": {"origin_choice": 2, "cell": {"a": 4.11, "c": 8.787}, "sites": [["Cm", "2c", 0.25, 0.25, 0.3075], ["Sb", "2a", 0.75, 0.25, 0], ["S", "2c", 0.25, 0.25, 0.6259]], "relaxed_in": "r²SCAN", "starting_structure": "a guess, made by putting other elements into another crystal's structure, with its cell estimated from like compounds, by learned potentials and a fit to DFT's volumes"}, "ground_state": {"method": "r²SCAN", "program": "dft", "energy_above_hull_meV_per_atom": 18}, "notes_on_the_results": {"notes": ["By their coarse meshes of k-points, the list's energies can be several meV off.", "The crystal lies 18 meV per atom above another structure of this formula, one built by analogy with a form of SmSbS, in space group P4/nmm too but with its atoms arranged differently.", "Spins are parallel out to 4.11 Å, and opposed in all of the Cm–Cm pairs at 4.46 Å and in none at 5.81 Å. The spins form alternating (001) layers, 3.4 to 5.4 Å apart. The pairs that S bridges at over 140° are Cm–S–Cm at 5.81 Å (157°), all parallel.", "This is the lowest state found from six collinear starts. The list's distances and energies, per Cm, are from rougher runs with fewer k-points, on the structure relaxed from parallel spins. With the two compared states relaxed and with the full k-points, this state lies 14.4 meV per Cm below parallel spins. The list leaves out further states, from −5.2 up."]}}